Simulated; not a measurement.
{"series": "The size of P on a site of Al in crystals with a gap, at the charge 0", "what_changes": "the host", "about": "These values are gathered from the members' own records, and the series may have further members that aren't given here. A pair of members is compared in the methods that have both. The methods disagree on it if two put it in opposite orders, each by more than any stated margin, and it's otherwise too close to tell if one is within that margin. Signs are counted likewise. A percentage is null where the mean size is within the margin. Agreement between methods doesn't show that they're right.", "quantities": [{"quantity": "the relaxation volume, in Å³", "methods_and_checks": ["Plane-wave PAW DFT, from supercells' stresses, with each method on its own lattice. Against measurements, and as a share of their mean size, HSE06 missed the volumes of 12 dopants in Si, Ge, GaAs and diamond by 20% on average, the pressure shifts of 16 levels in Si, Ge, GaAs and InP by 19%, and the traceless dipoles of 6 defects in Si and diamond by 26%, with every clear sign right. Most of those levels' shifts are largely the band's own. No other host was checked, and so no oxide or nitride."], "members": [{"member": "wurtzite AlN", "HSE06": 3.6, "DD-r²SCAN": 3.6, "r²SCAN": 3.9}, {"member": "α-Al2O3", "HSE06": 7.3, "DD-r²SCAN": 7.4, "r²SCAN": 7.5}], "agreement": {"margin": 0.7, "all methods": {"on_each_member's_sign": {"agree": 2, "disagree": 0}, "on_each_pair's_order": {"agree": 1, "disagree": 0}}, "DD-r²SCAN against HSE06": {"on_each_member's_sign": {"agree": 2, "disagree": 0}, "on_each_pair's_order": {"agree": 1, "disagree": 0}, "mean_difference": 0.05, "mean_absolute_difference_as_percent_of_the_mean_size": 0.9, "mean_absolute_difference_in_changes_between_members_as_percent_of_their_mean_size": 2.7}, "r²SCAN against HSE06": {"on_each_member's_sign": {"agree": 2, "disagree": 0}, "on_each_pair's_order": {"agree": 1, "disagree": 0}, "mean_difference": 0.25, "mean_absolute_difference_as_percent_of_the_mean_size": 4.6, "mean_absolute_difference_in_changes_between_members_as_percent_of_their_mean_size": 2.7}}}]}